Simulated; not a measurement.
{"formula": "FrCm(SeO4)2", "space_group": "P-3", "property": "orbital make-up of the electronic states", "method": {"name": "r²SCAN, with Löwdin's projections of the states", "program": "our DFT code", "known_error": "In our tests on 61 crystals, our DFT code and VASP agreed within 0.05 eV on a centre and 1 point on a share nine times in ten, but another choice of orbitals often changes a share by 10 to 60% of itself, and typically moves a centre by 0.1 eV, or by 0.3 for an early metal's d and 0.7 for a metal's p."}, "notes": ["Our DFT code projects the states on free atoms' orbitals, made orthogonal by Löwdin's method, and our own script averages over energy, so counts and shares are approximate.", "A shell's centre is the mean energy of the middle 80% of its filled states, over all its element's atoms, and its marks are the means around their 10% and 90% points. Its count includes its share of the bonds, so a formally empty shell has one too.", "What a shell has below the lowest energy that is counted, as in the 2s bands of N, O and F, is left out, so its count can be short.", "Energies are from the valence-band top, and states are counted down to −12 eV. A shell may have gaps between its marks, so its centre is a mean and needn't be a level. Weight in a distant band can pull a mark far out, and the centre too.", "In reality the 5f states of Cm are much changed by spin–orbit coupling and by correlation, which are left out, so their figures are only a rough guide.", "The shares of the highest filled and the lowest empty state are means over any states that are degenerate with them. Those within 0.3 eV can differ, since a flatter band nearby can outweigh that state.", "The d shell of Cm is wide enough to take in part of the neighbours' states, so its weight in the filled states can be too high.", "These states are calculated without spin–orbit coupling, which would split Se 4p.", "The remaining notes are on the crystal's structure and ground state.", "Nearly all the compounds of Cm and Fr from which the hull is built are copies of like elements' compounds, so a missing competing phase is likelier than usual.", "The gap in r²SCAN is typically 20 to 30% too narrow, by our tests.", "With spin–orbit coupling a gap in r²SCAN is usually too narrow, so it needn't be nearer the real one than the gap without.", "r²SCAN can choose the wrong magnetic order, or give one to a crystal that really has none."], "caution": "Some of these results are doubtful; see the notes after them.", "structure": {"cell": {"a": 5.55, "c": 9.208}, "sites": [["Fr", "1a", 0, 0, 0], ["Cm", "1b", 0, 0, 0.5], ["Se", "2d", "1/3", "2/3", 0.281], ["O", "2d", "1/3", "2/3", 0.1054], ["O", "6g", 0.0841, 0.3656, 0.3444]], "relaxed_in": "r²SCAN", "starting_structure": "a guess, made by putting other elements into another crystal's structure, with its cell estimated from like compounds, by learned potentials and a fit to DFT's volumes"}, "values": {"filled_shells": {"Cm 6d": {"electrons_per_atom": 1.1, "centre_eV": -3.78, "lower_mark_eV": -8.0, "upper_mark_eV": -1.6}, "Cm 5f": {"electrons_per_atom": 7.1, "centre_eV": -0.59, "lower_mark_eV": -1.9, "upper_mark_eV": -0.1}, "Se 4p": {"electrons_per_atom": 1.4, "centre_eV": -5.75, "lower_mark_eV": -6.3, "upper_mark_eV": -3.9}, "O 2p": {"electrons_per_atom": 4.9, "centre_eV": -2.59, "lower_mark_eV": -6.2, "upper_mark_eV": -0.9}}, "shares_within_0.3_eV_of_the_valence_band_top_percent": {"Cm 5f": 68, "O 2p": 30, "the rest": 2}, "shares_within_0.3_eV_of_the_conduction_band_bottom_percent": {"O 2p": 24, "Cm 5f": 8, "the rest": 68}, "shares_of_the_highest_filled_state_percent": {"Cm 5f": 61, "O 2p": 37, "the rest": 1}, "shares_of_the_lowest_empty_state_percent": {"O 2p": 22, "the rest": 77}}, "ground_state": {"method": "r²SCAN", "program": "our DFT code", "energy_above_hull_meV_per_atom": 0, "magnetic_order": "antiferromagnetic"}, "notes_on_the_results": {"notes": ["The rest of the states lies in shells that aren't named, such as most elements' outer s, or in no orbital, as between the atoms. At the conduction-band bottom it is so large that the named shells are a poor description. Most metals' empty p shells aren't projected on, so their neighbours' counts and shares take in part of that weight."]}, "run_times": {"this_property": ["Our DFT code, r²SCAN single point with density of states (24 atoms, 45 k-points, 360-point k-mesh for the density of states, spin-polarised): 3.0 min on 16 vCPUs (Intel Xeon)."]}}